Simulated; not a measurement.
{"series": "On α-PdCl₂(110), one Pd atom takes 1 of a neutral base", "what_changes": "the ligand", "about": "These values are gathered from the members' own records, and the series may have further members that aren't given here. A pair of members is compared in the methods that have both. The methods disagree on it if two put it in opposite orders, each by more than any stated margin, and it's otherwise too close to tell if one is within that margin. Signs are counted likewise. A percentage is null where the mean size is within the margin. Agreement between methods doesn't show that they're right.", "quantities": [{"quantity": "the energy to take up the last ligand, in eV", "methods_and_checks": ["A model of a step in thermal atomic layer etching. Materials and reagents are varied systematically, so this pair needn't be a known or workable etch. Each value is the energy of its equation's right side less the left, so a large positive one is a very unfavourable step. What isn't in square brackets is a gas. Each gas is the one written molecule, though some would condense or form dimers, as those of Al and Ga do strongly. Plane-wave PAW DFT, with no zero-point terms. Learned potentials proposed the structures, r²SCAN+rVV10 converged them, and any other method is a single point on those. RPBE has no dispersion term, so can put a state that dispersion binds, as it does a large adsorbed molecule, far too high. This sort of step hasn't been checked against measurements on surfaces. With two or more ligands on the atom, one search alone can miss a far lower form. "], "members": [{"member": "CH₃CN", "note": "[surface] + CH₃CN → [Pd with 1 CH₃CN]. By a learned potential, the surface with 1 CH₃CN on its Pd atom is metastable by about 0.4 eV.", "r²SCAN+rVV10": -0.07, "HSE06-D3(BJ)": -0.01, "rev-vdW-DF2": -0.12, "RPBE": 0.01}, {"member": "CO", "note": "[surface] + CO → [Pd with 1 CO].", "r²SCAN+rVV10": -0.23, "HSE06-D3(BJ)": -0.03, "rev-vdW-DF2": -0.29, "RPBE": -0.24}, {"member": "DME", "note": "No reliable value was found."}, {"member": "NH₃", "note": "[surface] + NH₃ → [Pd with 1 NH₃]. With 1 NH₃, 1 of the surface's own Cl has gone to a new site, and that state's energy includes this, on which the methods can differ much.", "r²SCAN+rVV10": -0.51, "HSE06-D3(BJ)": -0.45, "rev-vdW-DF2": -0.52, "RPBE": -0.44}, {"member": "NMe₃", "note": "[surface] + NMe₃ → [Pd with 1 NMe₃]. NMe₃ is trimethylamine. By a learned potential, the surface with 1 NMe₃ on its Pd atom is metastable by about 0.3 eV.", "r²SCAN+rVV10": -0.5, "rev-vdW-DF2": -0.47, "RPBE": 0.06}, {"member": "N₂H₄", "note": "[surface] + N₂H₄ → [Pd with 1 N₂H₄].", "r²SCAN+rVV10": -0.91, "HSE06-D3(BJ)": -0.69, "rev-vdW-DF2": -0.88}, {"member": "PEt₃", "note": "[surface] + PEt₃ → [Pd with 1 PEt₃]. PEt₃ is triethylphosphine.", "r²SCAN+rVV10": -1.68, "HSE06-D3(BJ)": -1.66, "rev-vdW-DF2": -1.55, "RPBE": -0.73}, {"member": "PMe₃", "note": "[surface] + PMe₃ → [Pd with 1 PMe₃]. PMe₃ is trimethylphosphine.", "r²SCAN+rVV10": -1.53, "HSE06-D3(BJ)": -1.46, "rev-vdW-DF2": -1.4, "RPBE": -0.79}, {"member": "THF", "note": "[surface] + THF → [Pd with 1 THF]. THF is tetrahydrofuran. By a learned potential, the surface with 1 THF on its Pd atom is metastable by about 0.6 eV.", "r²SCAN+rVV10": -0.08, "HSE06-D3(BJ)": 0.06, "rev-vdW-DF2": -0.02, "RPBE": 0.57}, {"member": "TMEDA", "note": "[surface] + TMEDA → [Pd with 1 TMEDA]. TMEDA is tetramethylethylenediamine.", "r²SCAN+rVV10": -1.53, "HSE06-D3(BJ)": -1.29, "rev-vdW-DF2": -1.44, "RPBE": -0.33}, {"member": "en", "note": "[surface] + en → [Pd with 1 en]. en is ethylenediamine.", "r²SCAN+rVV10": -1.57, "HSE06-D3(BJ)": -1.39, "rev-vdW-DF2": -1.5, "RPBE": -0.75}]}, {"quantity": "the energy for the atom to leave with its ligands, in eV", "methods_and_checks": ["A model of a step in thermal atomic layer etching. Materials and reagents are varied systematically, so this pair needn't be a known or workable etch. Each value is the energy of its equation's right side less the left, so a large positive one is a very unfavourable step. What isn't in square brackets is a gas. Each gas is the one written molecule, though some would condense or form dimers, as those of Al and Ga do strongly. Plane-wave PAW DFT, with no zero-point terms. Learned potentials proposed the structures, r²SCAN+rVV10 converged them, and any other method is a single point on those. RPBE has no dispersion term, so can put a state that dispersion binds, as it does a large adsorbed molecule, far too high. This sort of step hasn't been checked against measurements on surfaces. With two or more ligands on the atom, one search alone can miss a far lower form. "], "members": [{"member": "CH₃CN", "note": "[Pd with 1 CH₃CN] → [vacancy] + PdCl₂(CH₃CN). By a learned potential, the surface with 1 CH₃CN on its Pd atom is metastable by about 0.4 eV. In r²SCAN+rVV10 the vacancy can heal by 1.3 eV.", "r²SCAN+rVV10": 3.97, "HSE06-D3(BJ)": 4.26, "rev-vdW-DF2": 3.4, "RPBE": 1.34}, {"member": "CO", "note": "[Pd with 1 CO] → [vacancy] + PdCl₂(CO). In r²SCAN+rVV10 the vacancy can heal by 1.3 eV.", "r²SCAN+rVV10": 3.63, "HSE06-D3(BJ)": 3.91, "rev-vdW-DF2": 3.1, "RPBE": 1.05}, {"member": "DME", "note": "No reliable value was found."}, {"member": "NH₃", "note": "[Pd with 1 NH₃] → [vacancy] + PdCl₂(NH₃). With 1 NH₃, 1 of the surface's own Cl has gone to a new site, and that state's energy includes this, on which the methods can differ much. In r²SCAN+rVV10 the vacancy can heal by 1.3 eV.", "r²SCAN+rVV10": 4.06, "HSE06-D3(BJ)": 4.29, "rev-vdW-DF2": 3.55, "RPBE": 1.52}, {"member": "NMe₃", "note": "[Pd with 1 NMe₃] → [vacancy] + PdCl₂(NMe₃). By a learned potential, the surface with 1 NMe₃ on its Pd atom is metastable by about 0.3 eV. In r²SCAN+rVV10 the vacancy can heal by 1.3 eV.", "r²SCAN+rVV10": 3.88, "HSE06-D3(BJ)": 4.13, "rev-vdW-DF2": 3.37, "RPBE": 1.13}, {"member": "N₂H₄", "note": "[Pd with 1 N₂H₄] → [vacancy] + PdCl₂(N₂H₄). In r²SCAN+rVV10 the vacancy can heal by 1.3 eV.", "r²SCAN+rVV10": 4.1, "HSE06-D3(BJ)": 4.28, "rev-vdW-DF2": 3.56}, {"member": "PEt₃", "note": "[Pd with 1 PEt₃] → [vacancy] + PdCl₂(PEt₃). In r²SCAN+rVV10 the vacancy can heal by 1.3 eV.", "r²SCAN+rVV10": 3.49, "HSE06-D3(BJ)": 3.83, "rev-vdW-DF2": 2.95, "RPBE": 0.47}, {"member": "PMe₃", "note": "[Pd with 1 PMe₃] → [vacancy] + PdCl₂(PMe₃). In r²SCAN+rVV10 the vacancy can heal by 1.3 eV.", "r²SCAN+rVV10": 3.47, "HSE06-D3(BJ)": 3.78, "rev-vdW-DF2": 2.94, "RPBE": 0.56}, {"member": "THF", "note": "[Pd with 1 THF] → [vacancy] + PdCl₂(THF). By a learned potential, the surface with 1 THF on its Pd atom is metastable by about 0.6 eV. In r²SCAN+rVV10 the vacancy can heal by 1.3 eV.", "r²SCAN+rVV10": 4.05, "HSE06-D3(BJ)": 4.31, "rev-vdW-DF2": 3.45, "RPBE": 1.07}, {"member": "TMEDA", "note": "[Pd with 1 TMEDA] → [vacancy] + PdCl₂(TMEDA). In r²SCAN+rVV10 the vacancy can heal by 1.3 eV.", "r²SCAN+rVV10": 3.36, "HSE06-D3(BJ)": 3.61, "rev-vdW-DF2": 2.86, "RPBE": 0.42}, {"member": "en", "note": "[Pd with 1 en] → [vacancy] + PdCl₂(en). In r²SCAN+rVV10 the vacancy can heal by 1.3 eV.", "r²SCAN+rVV10": 3.66, "HSE06-D3(BJ)": 3.88, "rev-vdW-DF2": 3.13, "RPBE": 0.78}]}, {"quantity": "the energy of the whole removal from this site, in eV", "methods_and_checks": ["A model of a step in thermal atomic layer etching. Materials and reagents are varied systematically, so this pair needn't be a known or workable etch. Each value is the energy of its equation's right side less the left, so a large positive one is a very unfavourable step. What isn't in square brackets is a gas. Each gas is the one written molecule, though some would condense or form dimers, as those of Al and Ga do strongly. Plane-wave PAW DFT, with no zero-point terms. Learned potentials proposed the structures, r²SCAN+rVV10 converged them, and any other method is a single point on those. RPBE has no dispersion term, so can put a state that dispersion binds, as it does a large adsorbed molecule, far too high. This sort of step hasn't been checked against measurements on surfaces. With two or more ligands on the atom, one search alone can miss a far lower form. "], "members": [{"member": "CH₃CN", "note": "[surface] + CH₃CN → [vacancy] + PdCl₂(CH₃CN). In r²SCAN+rVV10 the vacancy can heal by 1.3 eV.", "r²SCAN+rVV10": 3.9, "HSE06-D3(BJ)": 4.25, "rev-vdW-DF2": 3.28, "RPBE": 1.35}, {"member": "CO", "note": "[surface] + CO → [vacancy] + PdCl₂(CO). In r²SCAN+rVV10 the vacancy can heal by 1.3 eV.", "r²SCAN+rVV10": 3.4, "HSE06-D3(BJ)": 3.89, "rev-vdW-DF2": 2.81, "RPBE": 0.81}, {"member": "DME", "note": "[surface] + DME → [vacancy] + PdCl₂(DME). In r²SCAN+rVV10 the vacancy can heal by 1.3 eV.", "r²SCAN+rVV10": 3.24, "HSE06-D3(BJ)": 3.72, "rev-vdW-DF2": 2.8, "RPBE": 1.29}, {"member": "NH₃", "note": "[surface] + NH₃ → [vacancy] + PdCl₂(NH₃). In r²SCAN+rVV10 the vacancy can heal by 1.3 eV.", "r²SCAN+rVV10": 3.56, "HSE06-D3(BJ)": 3.84, "rev-vdW-DF2": 3.03, "RPBE": 1.07}, {"member": "NMe₃", "note": "[surface] + NMe₃ → [vacancy] + PdCl₂(NMe₃). In r²SCAN+rVV10 the vacancy can heal by 1.3 eV.", "r²SCAN+rVV10": 3.38, "HSE06-D3(BJ)": 3.77, "rev-vdW-DF2": 2.9, "RPBE": 1.2}, {"member": "N₂H₄", "note": "[surface] + N₂H₄ → [vacancy] + PdCl₂(N₂H₄). In r²SCAN+rVV10 the vacancy can heal by 1.3 eV.", "r²SCAN+rVV10": 3.19, "HSE06-D3(BJ)": 3.58, "rev-vdW-DF2": 2.67, "RPBE": 0.81}, {"member": "PEt₃", "note": "[surface] + PEt₃ → [vacancy] + PdCl₂(PEt₃). In r²SCAN+rVV10 the vacancy can heal by 1.3 eV.", "r²SCAN+rVV10": 1.8, "HSE06-D3(BJ)": 2.17, "rev-vdW-DF2": 1.4, "RPBE": -0.26}, {"member": "PMe₃", "note": "[surface] + PMe₃ → [vacancy] + PdCl₂(PMe₃). In r²SCAN+rVV10 the vacancy can heal by 1.3 eV.", "r²SCAN+rVV10": 1.94, "HSE06-D3(BJ)": 2.32, "rev-vdW-DF2": 1.54, "RPBE": -0.23}, {"member": "THF", "note": "[surface] + THF → [vacancy] + PdCl₂(THF). In r²SCAN+rVV10 the vacancy can heal by 1.3 eV.", "r²SCAN+rVV10": 3.98, "HSE06-D3(BJ)": 4.36, "rev-vdW-DF2": 3.44, "RPBE": 1.64}, {"member": "TMEDA", "note": "[surface] + TMEDA → [vacancy] + PdCl₂(TMEDA). In r²SCAN+rVV10 the vacancy can heal by 1.3 eV.", "r²SCAN+rVV10": 1.83, "HSE06-D3(BJ)": 2.31, "rev-vdW-DF2": 1.43, "RPBE": 0.1}, {"member": "en", "note": "[surface] + en → [vacancy] + PdCl₂(en). In r²SCAN+rVV10 the vacancy can heal by 1.3 eV.", "r²SCAN+rVV10": 2.09, "HSE06-D3(BJ)": 2.49, "rev-vdW-DF2": 1.63, "RPBE": 0.03}], "agreement": {"margin": 0.03, "all methods but RPBE": {"on_each_member's_sign": {"agree": 11, "disagree": 0}, "on_each_pair's_order": {"agree": 50, "disagree": 2, "too_close_to_tell": 3}}, "all methods": {"on_each_member's_sign": {"agree": 8, "disagree": 2, "too_close_to_tell": 1}, "on_each_pair's_order": {"agree": 44, "disagree": 8, "too_close_to_tell": 3}}, "HSE06-D3(BJ) against r²SCAN+rVV10": {"on_each_member's_sign": {"agree": 11, "disagree": 0}, "on_each_pair's_order": {"agree": 51, "disagree": 1, "too_close_to_tell": 3}, "mean_difference": 0.399, "mean_absolute_difference_as_percent_of_the_mean_size": 13.6, "mean_absolute_difference_in_changes_between_members_as_percent_of_their_mean_size": 7.3}, "rev-vdW-DF2 against r²SCAN+rVV10": {"on_each_member's_sign": {"agree": 11, "disagree": 0}, "on_each_pair's_order": {"agree": 52, "disagree": 0, "too_close_to_tell": 3}, "mean_difference": -0.489, "mean_absolute_difference_as_percent_of_the_mean_size": 16.7, "mean_absolute_difference_in_changes_between_members_as_percent_of_their_mean_size": 9.4}, "RPBE against r²SCAN+rVV10": {"on_each_member's_sign": {"agree": 8, "disagree": 2, "too_close_to_tell": 1}, "on_each_pair's_order": {"agree": 45, "disagree": 6, "too_close_to_tell": 4}, "mean_difference": -2.23, "mean_absolute_difference_as_percent_of_the_mean_size": 75.8, "mean_absolute_difference_in_changes_between_members_as_percent_of_their_mean_size": 32.8}}}, {"quantity": "the energy of the whole removal from the bulk crystal, in eV", "methods_and_checks": ["A model of a step in thermal atomic layer etching. Materials and reagents are varied systematically, so this pair needn't be a known or workable etch. Each value is the energy of its equation's right side less the left, so a large positive one is a very unfavourable step. What isn't in square brackets is a gas. Each gas is the one written molecule, though some would condense or form dimers, as those of Al and Ga do strongly. Plane-wave PAW DFT, with no zero-point terms. Learned potentials proposed the structures, r²SCAN+rVV10 converged them, and any other method is a single point on those. RPBE has no dispersion term, so can put a state that dispersion binds, as it does a large adsorbed molecule, far too high. This sort of step hasn't been checked against measurements on surfaces. With two or more ligands on the atom, one search alone can miss a far lower form. "], "members": [{"member": "CH₃CN", "note": "[Pd's share of the crystal] + CH₃CN → PdCl₂(CH₃CN).", "r²SCAN+rVV10": 1.6, "HSE06-D3(BJ)": 1.7, "rev-vdW-DF2": 1.35, "RPBE": 0.46}, {"member": "CO", "note": "[Pd's share of the crystal] + CO → PdCl₂(CO).", "r²SCAN+rVV10": 1.11, "HSE06-D3(BJ)": 1.35, "rev-vdW-DF2": 0.88, "RPBE": -0.09}, {"member": "DME", "note": "[Pd's share of the crystal] + DME → PdCl₂(DME).", "r²SCAN+rVV10": 0.94, "HSE06-D3(BJ)": 1.18, "rev-vdW-DF2": 0.87, "RPBE": 0.39}, {"member": "NH₃", "note": "[Pd's share of the crystal] + NH₃ → PdCl₂(NH₃).", "r²SCAN+rVV10": 1.26, "HSE06-D3(BJ)": 1.3, "rev-vdW-DF2": 1.1, "RPBE": 0.18}, {"member": "NMe₃", "note": "[Pd's share of the crystal] + NMe₃ → PdCl₂(NMe₃).", "r²SCAN+rVV10": 1.08, "HSE06-D3(BJ)": 1.23, "rev-vdW-DF2": 0.97, "RPBE": 0.3}, {"member": "N₂H₄", "note": "[Pd's share of the crystal] + N₂H₄ → PdCl₂(N₂H₄).", "r²SCAN+rVV10": 0.89, "HSE06-D3(BJ)": 1.04, "rev-vdW-DF2": 0.74, "RPBE": -0.08}, {"member": "PEt₃", "note": "[Pd's share of the crystal] + PEt₃ → PdCl₂(PEt₃).", "r²SCAN+rVV10": -0.49, "HSE06-D3(BJ)": -0.38, "rev-vdW-DF2": -0.53, "RPBE": -1.15}, {"member": "PMe₃", "note": "[Pd's share of the crystal] + PMe₃ → PdCl₂(PMe₃).", "HSE06-D3(BJ)": -0.23, "rev-vdW-DF2": -0.39, "RPBE": -1.12}, {"member": "THF", "note": "[Pd's share of the crystal] + THF → PdCl₂(THF).", "r²SCAN+rVV10": 1.68, "HSE06-D3(BJ)": 1.82, "rev-vdW-DF2": 1.5, "RPBE": 0.75}, {"member": "TMEDA", "note": "[Pd's share of the crystal] + TMEDA → PdCl₂(TMEDA).", "r²SCAN+rVV10": -0.47, "HSE06-D3(BJ)": -0.23, "rev-vdW-DF2": -0.5, "RPBE": -0.8}, {"member": "en", "note": "[Pd's share of the crystal] + en → PdCl₂(en).", "r²SCAN+rVV10": -0.2, "HSE06-D3(BJ)": -0.05, "rev-vdW-DF2": -0.3, "RPBE": -0.87}]}]}